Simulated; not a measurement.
{"formula": "RbMnAtO6", "space_group": "P312", "property": "orbital make-up of the electronic states", "method": {"name": "r²SCAN, with Löwdin's projections of the states", "program": "our DFT code", "known_error": "In our tests on 61 crystals, our DFT code and VASP agreed within 0.05 eV on a centre and 1 point on a share nine times in ten, but another choice of orbitals often changes a share by 10 to 60% of itself, and typically moves a centre by 0.1 eV, or by 0.3 for an early metal's d and 0.7 for a metal's p."}, "notes": ["Our DFT code projects the states on free atoms' orbitals, made orthogonal by Löwdin's method, and our own script averages over energy, so counts and shares are approximate.", "A shell's centre is the mean energy of the middle 80% of its filled states, over all its element's atoms, and its marks are the means around their 10% and 90% points. Its count includes its share of the bonds, so a formally empty shell has one too.", "What a shell has below the lowest energy that is counted, as in the 2s bands of N, O and F, is left out, so its count can be short.", "Energies are from the valence-band top, and states are counted down to −12 eV, or −17 for Rb 4p. A shell may have gaps between its marks, so its centre is a mean and needn't be a level. Weight in a distant band can pull a mark far out, and the centre too.", "The shares of the highest filled and the lowest empty state are means over any states that are degenerate with them. Those within 0.3 eV can differ, since a flatter band nearby can outweigh that state.", "The rest of the states lies in shells that aren't named, such as most elements' outer s, or in no orbital, as between the atoms. Most metals' empty p shells aren't projected on, so their neighbours' counts and shares take in part of that weight.", "These states are calculated without spin–orbit coupling, which would split At 6p and Rb 4p.", "The remaining notes are on the crystal's structure and ground state.", "Nearly all the compounds of At from which the hull is built are copies of like elements' compounds, so a missing competing phase is likelier than usual.", "Spin–orbit coupling, left out unless a result names it, is strong in At. In our r²SCAN tests it raised four astatides' formation energies by 0.2 eV per At atom, lowered KAtF₄'s by as much, and narrowed the astatides' gaps by up to 0.9 eV.", "r²SCAN can choose the wrong magnetic order, or give one to a crystal that really has none."], "caution": "The crystal's structure or ground state is in some doubt; see the notes after the results.", "values": {"filled_shells": {"Rb 4p": {"electrons_per_atom": 6.0, "centre_eV": -7.94, "lower_mark_eV": -8.0, "upper_mark_eV": -7.7}, "Mn 3d": {"electrons_per_atom": 4.8, "centre_eV": -2.73, "lower_mark_eV": -5.0, "upper_mark_eV": -0.2}, "At 6p": {"electrons_per_atom": 1.6, "centre_eV": -5.45, "lower_mark_eV": -5.8, "upper_mark_eV": -3.0}, "O 2p": {"electrons_per_atom": 4.8, "centre_eV": -2.14, "lower_mark_eV": -5.1, "upper_mark_eV": -0.6}}, "shares_within_0.3_eV_of_the_valence_band_top_percent": {"O 2p": 64, "Mn 3d": 33, "At 6p": 1, "the rest": 2}, "shares_within_0.3_eV_of_the_conduction_band_bottom_percent": {"O 2p": 62, "Mn 3d": 18, "the rest": 20}, "shares_of_the_highest_filled_state_percent": {"O 2p": 62, "Mn 3d": 36, "the rest": 2}, "shares_of_the_lowest_empty_state_percent": {"O 2p": 58, "Mn 3d": 19, "the rest": 22}}, "structure": {"cell": {"a": 5.182, "c": 6.407}, "sites": [["Rb", "1a", 0, 0, 0], ["Mn", "1d", "1/3", "2/3", 0.5], ["At", "1f", "2/3", "1/3", 0.5], ["O", "6l", 0.3733, -0.0167, 0.6716]], "relaxed_in": "r²SCAN", "starting_structure": "a guess, made by putting other elements into another crystal's structure, with its cell estimated from like compounds, by learned potentials and a fit to DFT's volumes"}, "ground_state": {"method": "r²SCAN", "program": "our DFT code", "energy_above_hull_meV_per_atom": 126, "magnetic_order": "antiferromagnetic"}, "notes_on_the_results": {"notes": ["The highest energy at which Rb 4p holds most of the states is −7.83 eV, and the next band begins 1.90 eV above that.", "The remaining notes are on the crystal's structure and ground state.", "A non-collinear magnetic order, of which none was calculated, is likely to be lower.", "Without a U, the gap in r²SCAN of a compound with moments on an open d shell can be several times too narrow."]}, "run_times": {"this_property": ["Our DFT code, r²SCAN single point with density of states (18 atoms, 80 k-points, 768-point k-mesh for the density of states, spin-polarised): 2.9 min on 16 vCPUs (Intel Xeon)."]}}